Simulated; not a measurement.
{"formula": "Ag3F4", "space_group": "I-42d", "property": "band gap", "method": {"name": "HSE06, without phonons or spin–orbit coupling", "program": "dft", "known_error": "We have no test on such magnets, and in our tests on 44 magnetic insulators of 3d metals HSE06 missed the measured gap by 0.7 eV on average."}, "notes": ["The least direct gap is taken within one spin.", "HSE06's band edges were sought on its k-mesh, at points where the ground state's bands lie at or near their edges, and where its own levels pointed to a narrower gap. So a place that symmetry doesn't fix is usually taken from those bands, and is only rough.", "Coordinates of k are in the reciprocal axes of the conventional cell.", "The remaining notes are on the crystal's structure and ground state.", "r²SCAN can choose the wrong magnetic order, or give one to a crystal that really has none."], "caution": "The crystal's structure or ground state is in some doubt; see the notes after the results.", "values": {"band_gap_eV": 1.49, "gap_type": "between opposite spins", "valence_top_at": "Γ", "conduction_bottom_at": "near k = (0, 0, 0.55)", "least_direct_gap_eV": 1.67, "least_direct_gap_at": "near k = (0, 0, 0.44)", "sizes_of_the_largest_moments_within_atomic_spheres_μB": {"Ag": 0.58}}, "structure": {"cell": {"a": 6.901, "c": 7.927}, "sites": [["Ag", "4a", 0, 0, 0], ["Ag", "8d", 0.4206, 0.25, 0.125], ["F", "16e", 0.0574, 0.1974, 0.2948]], "relaxed_in": "r²SCAN", "starting_structure": "a guess, made by putting other elements into another crystal's structure, and relaxing or resizing it with learned potentials"}, "ground_state": {"method": "r²SCAN", "program": "dft", "energy_above_hull_meV_per_atom": 0, "band_gap_eV": 0.36, "magnetic_order": "ferromagnetic"}, "notes_on_the_results": {"notes": ["The valence top is in the majority spin, and the conduction bottom in the other.", "The remaining notes are on the crystal's structure and ground state.", "Learned potentials relaxed some other structures of this formula and put them higher, and DFT didn't calculate them, so one may still be lower."]}, "run_times": {"this_property": ["HSE06 single point with band energies (14 atoms, 45 k-points, bands at 6 k-points, spin-polarised): 58 s on 16 vCPUs (AMD EPYC)."]}}